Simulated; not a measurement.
{"material": "P4/nmm PrOI(001) on P6₃/mmc LaSeF(10-10)", "family": "junctions of semiconductors and insulators", "design": {"substrate": "LaSeF", "film": "PrOI", "fit": 1}, "method": "One abrupt interface between two stoichiometric slabs in vacuum, at 0 K, with the film strained to the substrate. Indices are on the axes of each space group's standard setting. Each crystal was relaxed beforehand in r²SCAN+rVV10 in VASP. The learned potential PET-MAD ranked its faces and endings, and with D3 chose the arrangement, and but for magnetic metals and some other magnets set the film's thinning and inner displacements and each slab's far face, which DFT holds as they are. r²SCAN+rVV10 in our DFT code (PAW, 480 eV, dipole correction) relaxed up to 6 Å on each side of the interface, and the same atoms of each slab alone, for up to three pairs of endings. The values are those of the pair with the highest work of separation less the cost of its two cuts, which is the potential's less what the bare slabs gain in DFT. Band edges are those of the unstrained bulk crystals in HSE06, plus any spin–orbit shift from r²SCAN in VASP, lined up by the atoms' potentials in each slab's middle, and followed to the interface along any field there.", "check_against_measurements": {"summary": "The valence offsets were compared with published measurements on 103 pairs, whatever face was measured, and the conduction offsets on 40, many of them derived from measured gaps. They were 0.91 and 0.93 eV off (root mean square). Half of the valence offsets were within 0.38 eV, but 19 missed by over 1 eV, and the worst by 3.9 eV. Sorted afterwards, those with a face that is said to be made neutral by a partly filled plane, or with a warning of a field, did no better than predicting no change, and those with a gap of over 6 eV were about 1.2 eV off. The work and the dipole are unchecked. About a fifth of the library was added after this comparison: most of its magnets, ordered alloys and semimetals, every crystal of over 24 atoms, and those with Pr, Nd or a noble gas.", "properties": {"valence offset": {"bar": "missed, with a mean error in a change of 0.92 eV, against a bar of 0.35 and 1.76 for predicting no change", "least_change_taken_as_resolved": "0.95 eV"}, "conduction offset": {"bar": "missed, with a mean error in a change of 0.70 eV, against a bar of 0.35 and 1.42 for predicting no change", "least_change_taken_as_resolved": "0.95 eV"}}}, "warnings": ["The 4f electrons of Pr are held in the core, as for a trivalent atom, by pslibrary's PAW files with an added f projector that was set by agreement with VASP.", "In real PrOI, 4f levels can lie inside this gap, which may then be narrower by over 1 eV, with a higher valence edge, and neither code has them.", "Nothing tests how far the two crystals would react in time, or whether this interface could be grown. Other faces, endings or oxygen contents can give very different values."], "substrate": {"formula": "LaSeF", "space_group": "P6_3/mmc", "lattice_lengths_A": [4.205, 4.205, 8.193], "face": "(10-10)", "cells_in_the_ending": 1, "outer_planes_before_relaxing": "F, La at 1.2 Å, Se₂ at 2.4 Å", "on_the_relaxed_bare_face": "each element's outermost atom lies at a depth of 0.0 Å for F, 1.2 Å for La and 2.4 Å for Se", "hse06_gap_eV": 2.45, "r2scan_rvv10_gap_without_spin_orbit_coupling_eV": 2.08, "spin_orbit_coupling_included": true, "bare_ionisation_energy_eV": 5.4, "bare_electron_affinity_eV": 2.96}, "film": {"formula": "PrOI", "space_group": "P4/nmm", "lattice_lengths_A": [4.105, 4.105, 9.232], "face": "(001)", "cells_in_the_ending": 1, "outer_planes_before_relaxing": "I, Pr at 1.9 Å", "on_the_relaxed_bare_face": "each element's outermost atom lies at a depth of 0.0 Å for I, 1.9 Å for Pr and 3.0 Å for O", "note": "The lattice lengths are the unstrained crystal's, and the bare levels the strained film's.", "hse06_gap_eV": 4.32, "r2scan_rvv10_gap_without_spin_orbit_coupling_eV": 4.03, "spin_orbit_coupling_included": true, "bare_ionisation_energy_eV": 6.81, "bare_electron_affinity_eV": 2.49}, "fit": "2 cells of PrOI(001) on 1 of LaSeF(10-10), with [100] along [1-210], in 34.5 Å² and 54 atoms; the film is strained by +2.5% and −0.2% in the plane and +0.9% along its normal", "values": {"valence_offset_eV": -0.82, "conduction_offset_eV": 1.06, "work_of_separation_J_per_m2": 0.48, "shortest_distance_across_A": 2.65, "interface_dipole_eV": 0.59, "alignment": "straddling (type I), with the lower conduction edge in LaSeF and the higher valence edge in LaSeF"}, "standard_errors": {}, "definitions": {"valence_offset_eV": "The film's valence edge less the substrate's.", "conduction_offset_eV": "The film's conduction edge less the substrate's.", "work_of_separation_J_per_m2": "The energy to part the interface into two relaxed slabs, with the film still strained.", "shortest_distance_across_A": "The shortest distance between an atom of the substrate and one of the film.", "interface_dipole_eV": "How far joining raises the film's levels against the substrate's, from where a common vacuum level puts them."}, "search": ["the learned potential PET-MAD, with D3's dispersion, relaxed 32 placings, and has a work of separation of 0.49 J/m² for this one", "LaSeF ends, before relaxing and in one cell of its face, in F, La at 1.2 Å, Se₂ at 2.4 Å", "PrOI ends, before relaxing and in one cell of its face, in I, Pr at 1.9 Å", "the potential has no spin, and was given La in place of Pr"], "other_endings": [], "bonding": "shortest distance across 2.65 Å (Pr–F, the film's atom first); contacts within 1.17 times their covalent radii and 0.7 Å of both atoms' shortest: Pr–F 2.9 per nm² at 2.65 Å, I–La 5.8 per nm² at 3.31 Å", "structure": {"cell_A": [[4.205, 0.0, 0.0], [0.0, 8.193, 0.0], [0.0, 0.0, 50.4]], "symbols": "F La Se Se La F La F Se Se La F La F Se Se La F La F Se Se La F La F Se Se La F I Pr O O Pr I I Pr O O Pr I I Pr O O Pr I I Pr O O Pr I", "substrate_atoms": 30, "positions_from_the_learned_potential_A": [[0.0, 2.05, 7.2], [2.1, 2.05, 8.41], [0.0, 8.16, 9.57], [0.0, 4.13, 9.57], [2.1, 6.14, 10.76], [2.1, 2.05, 10.77], [0.0, 2.05, 11.98], [0.0, 6.14, 12.01], [2.1, 8.19, 13.2], [2.1, 4.1, 13.2], [4.21, 6.14, 14.42], [4.21, 2.05, 14.42], [2.1, 2.05, 15.63], [2.1, 6.14, 15.63], [4.21, 0.0, 16.85], [4.21, 4.1, 16.85], [2.1, 6.14, 18.06], [2.1, 2.05, 18.06], [0.0, 2.05, 19.27], [0.0, 6.14, 19.27], [2.1, 0.01, 20.48], [2.1, 4.08, 20.49], [4.2, 6.15, 21.7], [0.0, 2.05, 21.71], [2.1, 2.05, 22.95], [2.1, 6.15, 22.89], [4.2, 0.02, 24.12], [4.2, 4.08, 24.11], [2.09, 6.14, 25.27], [0.01, 6.12, 26.67], [4.2, 6.11, 43.2], [2.1, 4.05, 41.28], [2.1, 6.11, 40.08], [4.2, 4.06, 40.1], [4.2, 6.11, 38.9], [2.1, 4.06, 37.03], [4.2, 6.11, 33.74], [2.1, 4.06, 31.88], [2.1, 6.1, 30.63], [0.0, 4.07, 30.69], [4.2, 6.1, 29.43], [2.1, 3.87, 27.66], [4.2, 2.01, 43.2], [2.1, 8.15, 41.28], [2.1, 2.01, 40.08], [4.2, 8.15, 40.1], [4.2, 2.01, 38.9], [2.1, 8.16, 37.03], [4.2, 2.01, 33.74], [2.1, 8.16, 31.88], [2.1, 2.01, 30.71], [0.0, 8.14, 30.7], [4.2, 2.01, 29.56], [2.1, 0.12, 27.72]], "relaxed_positions_A": [[0.0, 2.05, 7.2], [2.1, 2.05, 8.41], [0.0, 8.16, 9.57], [0.0, 4.13, 9.57], [2.1, 6.14, 10.76], [2.1, 2.05, 10.77], [0.0, 2.05, 11.98], [0.0, 6.14, 12.01], [2.1, 8.19, 13.2], [2.1, 4.1, 13.2], [4.21, 6.14, 14.42], [4.21, 2.05, 14.42], [2.1, 2.05, 15.63], [2.1, 6.14, 15.63], [4.21, 0.0, 16.85], [4.21, 4.1, 16.85], [2.1, 6.14, 18.06], [2.1, 2.05, 18.06], [0.0, 2.05, 19.27], [0.0, 6.14, 19.27], [2.1, 0.01, 20.5], [2.1, 4.08, 20.5], [4.2, 6.14, 21.71], [0.0, 2.04, 21.71], [2.1, 2.04, 22.92], [2.1, 6.14, 22.9], [4.2, 0.01, 24.16], [4.2, 4.08, 24.15], [2.1, 6.13, 25.27], [0.0, 6.13, 26.76], [4.21, 6.13, 43.12], [2.11, 4.07, 41.2], [2.11, 6.13, 40.01], [4.21, 4.08, 40.02], [4.21, 6.13, 38.82], [2.1, 4.08, 36.95], [4.21, 6.13, 33.67], [2.1, 4.08, 31.8], [2.1, 6.13, 30.58], [0.0, 4.09, 30.66], [4.21, 6.13, 29.4], [2.1, 3.9, 27.71], [4.21, 2.03, 43.12], [2.11, 8.17, 41.2], [2.11, 2.03, 40.01], [4.21, 8.17, 40.02], [4.21, 2.03, 38.82], [2.1, 8.17, 36.95], [4.21, 2.03, 33.67], [2.1, 8.18, 31.8], [2.1, 2.03, 30.67], [0.0, 8.16, 30.66], [4.21, 2.03, 29.55], [2.1, 0.17, 27.71]], "largest_force_eV_per_A": 0.033}, "run_times": ["structure search with the learned potential PET-MAD and D3 (54 atoms): 143 s on 16 vCPUs (AMD EPYC).", "r²SCAN+rVV10 potentials and edges of a bulk crystal in our DFT code, 2 runs (6 atoms): 6 to 8 s each on 16 vCPUs (AMD EPYC, Intel Xeon).", "HSE06 band edges of a bulk crystal in our DFT code (6 atoms): 10 s on 16 vCPUs (AMD EPYC).", "HSE06 band edges of a bulk crystal in our DFT code (6 atoms): 26 s on 16 vCPUs (AMD EPYC).", "r²SCAN+rVV10 relaxation of a slab in our DFT code, 3 runs (24 to 54 atoms): 50 to 123 s each on 16 vCPUs (Intel Xeon).", "r²SCAN+rVV10 single point of a slab in our DFT code, 3 runs (24 to 54 atoms): 20 to 78 s each on 16 vCPUs (AMD EPYC, Intel Xeon)."]}